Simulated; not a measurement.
{"formula": "La4GdSe5", "space_group": "R-3m", "property": "magnetic ground state among collinear orders", "method": {"name": "r²SCAN+rVV10", "program": "dft", "known_error": "On compounds whose moments are Gd's in our tests, it told rightly whether a magnet has a net moment or is an antiferromagnet in 74 of 88, and gave a net moment to 14 of the 68 antiferromagnets. Its competing phases and elements may have used any of our builds. Put on one zero, their energies agreed within 0.13 meV per atom in nine of ten, but about one magnetic run in fifty ended in another state."}, "notes": ["The moments are spins alone, and a site's is that within a sphere whose radius is about 0.4 of its atom's shortest bond."], "caution": "Some of these results are doubtful; see the notes after them.", "structure": {"cell": {"a": 4.251, "c": 52.392}, "sites": [["La", "6c", 0, 0, 0.2007], ["La", "6c", 0, 0, 0.3982], ["Gd", "3a", 0, 0, 0], ["Se", "3b", 0, 0, 0.5], ["Se", "6c", 0, 0, 0.0987], ["Se", "6c", 0, 0, 0.303]], "relaxed_in": "r²SCAN+rVV10", "starting_structure": "a guess, made by putting other elements into another crystal's structure, and relaxing or resizing it with learned potentials"}, "values": {"magnetic_order": "antiferromagnetic", "kind_of_order_is_decided_in_this_method": true, "net_moment_μB_per_formula_unit": 0.0, "site_moments_μB": {"Gd": [7.05, -7.05]}, "list_of_orders": [{"order": "the ground state's order (spins opposed in 2/3 of the Gd–Gd pairs at 4.25 Å and 2/3 at 17.64 Å)", "energy_meV_per_magnetic_atom": -14.9}, {"order": "spins opposed in 2/3 of the Gd–Gd pairs at 4.25 Å and 1/3 at 17.64 Å", "energy_meV_per_magnetic_atom": -12.9}, {"order": "spins opposed in none of the Gd–Gd pairs at 4.25 Å and all at 17.64 Å", "energy_meV_per_magnetic_atom": -6.0}, {"order": "parallel spins", "energy_meV_per_magnetic_atom": 0}]}, "ground_state": {"method": "r²SCAN+rVV10", "program": "dft", "energy_above_hull_meV_per_atom": 6}, "notes_on_the_results": {"notes": ["By their coarse meshes of k-points, the list's energies can be several meV off.", "Spins are opposed in 2/3 of the Gd–Gd pairs at 4.25 Å. The spins form alternating (012) layers, 3.6 Å apart.", "This is the lowest state found from 13 collinear starts. The list's distances and energies, per Gd, are from rougher runs with fewer k-points, on one structure close to the final one. With the two compared states relaxed and with the full k-points, this state lies 4.3 meV per Gd below parallel spins.", "The starting structure's symmetry leaves electrons in a partly filled degenerate level, so strains that split it were tried too, and led to this state. Parallel spins weren't found with the same distortion, so the small difference between the two may hold more than a coupling of the spins.", "r²SCAN+rVV10 can choose the wrong magnetic order in a metal."]}}